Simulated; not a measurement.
{"material": "P-3m1 BaMg₂As₂(10-11) on P4₂/nmc ZrO₂(100)", "family": "junctions of semiconductors and insulators", "design": {"substrate": "ZrO2 P4_2/nmc", "film": "BaMg2As2", "fit": 1}, "method": "One abrupt interface between two stoichiometric slabs in vacuum, at 0 K, with the film strained to the substrate. Indices are on the axes of each space group's standard setting. Each crystal was relaxed beforehand in r²SCAN+rVV10 in VASP. The learned potential PET-MAD ranked its faces and endings, and with D3 chose the arrangement, and but for magnetic metals and some other magnets set the film's thinning and inner displacements and each slab's far face, which DFT holds as they are. r²SCAN+rVV10 in our DFT code (PAW, 480 eV, dipole correction) relaxed up to 6 Å on each side of the interface, and the same atoms of each slab alone, for up to three pairs of endings. The values are those of the pair with the highest work of separation less the cost of its two cuts, which is the potential's less what the bare slabs gain in DFT. Band edges are those of the unstrained bulk crystals in HSE06, plus any spin–orbit shift from r²SCAN in VASP, lined up by the atoms' potentials in each slab's middle, and followed to the interface along any field there.", "check_against_measurements": {"summary": "The valence offsets were compared with published measurements on 103 pairs, whatever face was measured, and the conduction offsets on 40, many of them derived from measured gaps. They were 0.91 and 0.93 eV off (root mean square). Half of the valence offsets were within 0.38 eV, but 19 missed by over 1 eV, and the worst by 3.9 eV. Sorted afterwards, those with a face that is said to be made neutral by a partly filled plane, or with a warning of a field, did no better than predicting no change, and those with a gap of over 6 eV were about 1.2 eV off. The work and the dipole are unchecked. About a fifth of the library was added after this comparison: most of its magnets, ordered alloys and semimetals, every crystal of over 24 atoms, and those with Pr, Nd or a noble gas.", "properties": {"valence offset": {"bar": "missed, with a mean error in a change of 0.92 eV, against a bar of 0.35 and 1.76 for predicting no change", "least_change_taken_as_resolved": "0.95 eV"}, "conduction offset": {"bar": "missed, with a mean error in a change of 0.70 eV, against a bar of 0.35 and 1.42 for predicting no change", "least_change_taken_as_resolved": "0.95 eV"}}}, "warnings": ["Nothing tests how far the two crystals would react in time, or whether this interface could be grown. Other faces, endings or oxygen contents can give very different values."], "caution": "Some of these results are doubtful; see the notes after them.", "substrate": {"formula": "ZrO2", "space_group": "P4_2/nmc", "lattice_lengths_A": [3.596, 3.596, 5.201], "face": "(100)", "cells_in_the_ending": 1, "outer_planes_before_relaxing": "ZrO₂, ZrO₂ at 1.8 Å", "on_the_relaxed_bare_face": "each element's outermost atom lies at a depth of 0.0 Å for O and 0.3 Å for Zr", "hse06_gap_eV": 5.69, "r2scan_rvv10_gap_without_spin_orbit_coupling_eV": 4.58, "spin_orbit_coupling_included": true, "bare_ionisation_energy_eV": 7.11, "bare_electron_affinity_eV": 1.42}, "film": {"formula": "BaMg2As2", "space_group": "P-3m1", "lattice_lengths_A": [4.468, 4.468, 7.729], "face": "(10-11)", "cells_in_the_ending": 1, "outer_planes_before_relaxing": "Mg, BaAs at 0.9 Å, As at 1.2 Å, Mg at 2.0 Å", "on_the_relaxed_bare_face": "each element's outermost atom lies at a depth of 0.0 Å for Mg, 0.4 Å for As and 0.5 Å for Ba", "note": "The lattice lengths are the unstrained crystal's, and the bare levels the strained film's.", "hse06_gap_eV": 1.57, "r2scan_rvv10_gap_without_spin_orbit_coupling_eV": 1.4, "spin_orbit_coupling_included": true, "bare_ionisation_energy_eV": 3.65, "bare_electron_affinity_eV": 2.08}, "fit": "2 cells of BaMg₂As₂(10-11) on 4 of ZrO₂(100), with [11-2-3] along [021], in 74.8 Å² and 202 atoms; the film is strained by +1.8% and −4.9% in the plane and +0.8% along its normal", "values": {"valence_offset_eV": 3.52, "conduction_offset_eV": -0.6, "work_of_separation_J_per_m2": 1.14, "shortest_distance_across_A": 1.95, "interface_dipole_eV": 0.07, "alignment": "straddling (type I), with the lower conduction edge in BaMg₂As₂ and the higher valence edge in BaMg₂As₂"}, "standard_errors": {}, "definitions": {"valence_offset_eV": "The film's valence edge less the substrate's.", "conduction_offset_eV": "The film's conduction edge less the substrate's.", "work_of_separation_J_per_m2": "The energy to part the interface into two relaxed slabs, with the film still strained.", "shortest_distance_across_A": "The shortest distance between an atom of the substrate and one of the film.", "interface_dipole_eV": "How far joining raises the film's levels against the substrate's, from where a common vacuum level puts them."}, "search": ["the learned potential PET-MAD, with D3's dispersion, relaxed 32 placings, and has a work of separation of 1.25 J/m² for this one", "ZrO₂ ends, before relaxing and in one cell of its face, in ZrO₂, ZrO₂ at 1.8 Å", "BaMg₂As₂ ends, before relaxing and in one cell of its face, in Mg, BaAs at 0.9 Å, As at 1.2 Å, Mg at 2.0 Å"], "other_endings": [], "bonding": "shortest distance across 1.95 Å (Mg–O, the film's atom first); contacts within 1.17 times their covalent radii and 0.7 Å of both atoms' shortest: Mg–O 5.3 per nm² at 1.95–2.12 Å, Ba–O 4.0 per nm² at 2.64–3.23 Å, As–Zr 4.0 per nm² at 2.83–2.92 Å, Ba–Zr 1.3 per nm² at 3.42 Å", "structure": {"cell_A": [[7.192, 5.201, 0.0], [-7.192, 5.201, 0.0], [0.0, 0.0, 56.0]], "symbols": "Zr O O Zr O O Zr O O Zr O O Zr O O Zr O O Zr O O Zr O O Zr O O Zr O O Zr O O Zr O O Zr O O Zr O O Zr O O Zr O O Zr O O Zr O O Zr O O Zr O O Zr O O Zr O O Zr O O Zr O O Zr O O Zr O O Zr O O Zr O O Zr O O Zr O O Zr O O Zr O O Zr O O Zr O O Zr O O Zr O O Zr O O Zr O O Zr O O Zr O O Zr O O Zr O O Zr O O Zr O O Mg As Ba As Mg Mg As Ba As Mg Mg As Ba As Mg Mg As Ba As Mg Mg As Ba As Mg Mg As Ba As Mg Mg As Ba As Mg Mg As Ba As Mg Mg As Ba As Mg Mg As Ba As Mg Mg As Ba As Mg Mg As Ba As Mg Mg As Ba As Mg Mg As Ba As Mg", "substrate_atoms": 132, "positions_from_the_learned_potential_A": [[-3.6, 7.31, 7.11], [-1.8, 6.18, 6.77], [-1.8, 8.63, 6.83], [-1.8, 4.76, 8.38], [-3.59, 5.95, 8.63], [3.59, 3.39, 8.66], [-3.59, 7.75, 10.6], [-1.8, 6.8, 10.59], [5.39, 4.19, 10.44], [-1.8, 5.2, 12.28], [-3.6, 6.24, 12.28], [3.6, 3.64, 12.28], [3.6, 2.6, 14.08], [-1.8, 6.76, 14.08], [5.39, 4.16, 14.08], [-1.8, 5.2, 15.88], [-3.6, 6.24, 15.88], [3.6, 3.64, 15.88], [3.6, 2.6, 17.67], [-1.8, 6.76, 17.67], [5.39, 4.16, 17.67], [-1.8, 5.2, 19.47], [-3.6, 6.24, 19.47], [3.6, 3.64, 19.47], [3.61, 2.65, 21.27], [-1.82, 6.76, 21.45], [5.35, 4.18, 21.32], [-1.81, 5.16, 23.1], [-3.71, 6.09, 23.32], [3.75, 3.51, 23.3], [-3.89, 7.36, 24.96], [-1.82, 6.64, 24.92], [-1.13, 9.23, 25.16], [-0.0, 2.11, 7.11], [-5.39, 6.18, 6.77], [1.8, 3.43, 6.83], [-5.39, 4.76, 8.38], [0.0, 0.75, 8.63], [-0.0, 3.39, 8.66], [0.0, 2.55, 10.6], [1.8, 1.6, 10.59], [1.8, 4.19, 10.44], [-5.39, 5.2, 12.28], [-0.0, 1.04, 12.28], [-0.0, 3.64, 12.28], [-0.0, 2.6, 14.08], [1.8, 1.56, 14.08], [1.8, 4.16, 14.08], [-5.39, 5.2, 15.88], [-0.0, 1.04, 15.88], [-0.0, 3.64, 15.88], [-0.0, 2.6, 17.67], [1.8, 1.56, 17.67], [1.8, 4.16, 17.67], [-5.39, 5.2, 19.47], [-0.0, 1.04, 19.47], [-0.0, 3.64, 19.47], [-0.03, 2.54, 21.21], [1.83, 1.57, 21.33], [1.93, 4.16, 21.33], [-5.51, 5.03, 23.16], [-0.13, 0.97, 23.01], [-0.03, 3.62, 23.03], [-0.14, 2.5, 24.7], [1.47, 1.21, 24.9], [1.78, 3.73, 24.86], [-0.0, 7.31, 7.11], [1.8, 6.18, 6.77], [1.8, 8.63, 6.83], [1.8, 4.76, 8.38], [0.0, 5.95, 8.63], [-0.0, 8.59, 8.66], [0.0, 7.75, 10.6], [1.8, 6.8, 10.59], [-5.4, 4.19, 10.44], [1.8, 5.2, 12.28], [-0.0, 6.24, 12.28], [-0.0, 8.84, 12.28], [-0.0, 7.8, 14.08], [1.8, 6.76, 14.08], [-5.39, 4.16, 14.08], [1.8, 5.2, 15.88], [-0.0, 6.24, 15.88], [-0.0, 8.84, 15.88], [-0.0, 7.8, 17.67], [1.8, 6.76, 17.67], [-5.39, 4.16, 17.67], [1.8, 5.2, 19.47], [-0.0, 6.24, 19.47], [-0.0, 8.84, 19.47], [-0.0, 7.81, 21.2], [1.76, 6.73, 21.28], [-5.5, 4.16, 21.26], [1.86, 5.02, 23.18], [0.09, 6.12, 23.28], [-0.01, 8.73, 23.04], [0.09, 7.62, 24.84], [2.02, 6.39, 24.99], [1.89, 8.92, 24.8], [3.6, 7.31, 7.11], [5.39, 6.18, 6.77], [-1.8, 3.43, 6.83], [5.39, 4.76, 8.38], [3.6, 5.95, 8.63], [-3.6, 3.39, 8.66], [3.6, 7.75, 10.6], [-1.8, 1.6, 10.59], [-1.8, 4.19, 10.44], [5.39, 5.2, 12.28], [3.6, 6.24, 12.28], [-3.6, 3.64, 12.28], [3.6, 7.8, 14.08], [-1.8, 1.56, 14.08], [-1.8, 4.16, 14.08], [5.39, 5.2, 15.88], [3.6, 6.24, 15.88], [-3.6, 3.64, 15.88], [3.6, 7.8, 17.67], [-1.8, 1.56, 17.67], [-1.8, 4.16, 17.67], [5.39, 5.2, 19.47], [3.6, 6.24, 19.47], [-3.6, 3.64, 19.47], [3.58, 7.71, 21.13], [-1.8, 1.64, 21.05], [-1.72, 4.22, 21.26], [5.45, 4.89, 23.42], [3.66, 6.15, 22.99], [-3.59, 3.63, 22.85], [3.61, 7.66, 24.44], [-1.87, 1.35, 24.94], [-1.97, 3.93, 24.82], [-1.74, 4.9, 49.23], [-2.76, 7.2, 48.81], [0.65, 7.79, 48.69], [-3.25, 3.09, 48.28], [-4.28, 5.34, 47.43], [-2.42, 7.53, 46.14], [0.18, 7.23, 45.36], [7.1, 5.18, 45.06], [-3.94, 5.75, 44.82], [-1.36, 5.45, 44.07], [0.47, 7.56, 42.63], [-0.54, 9.85, 41.82], [-4.4, 5.21, 41.6], [-1.06, 5.77, 41.39], [-2.07, 8.05, 40.58], [-0.25, 10.17, 39.14], [-4.85, 4.65, 38.33], [-1.52, 5.21, 38.11], [-1.78, 8.37, 37.9], [0.81, 8.05, 37.09], [-4.56, 4.97, 35.65], [-1.97, 4.65, 34.84], [-2.24, 7.81, 34.63], [1.1, 8.37, 34.42], [-3.51, 2.85, 33.6], [-1.68, 4.97, 32.17], [-2.67, 7.27, 31.37], [0.61, 7.83, 31.05], [-3.23, 3.22, 30.94], [-4.23, 5.55, 30.07], [-2.4, 7.6, 28.58], [0.24, 7.13, 27.73], [-3.65, 2.7, 27.86], [-3.95, 5.88, 27.44], [-1.66, 5.26, 26.43], [1.86, 2.3, 49.23], [0.84, 4.6, 48.81], [4.25, 5.19, 48.69], [0.34, 0.48, 48.28], [-0.69, 2.74, 47.43], [1.18, 4.93, 46.14], [3.77, 4.63, 45.36], [3.5, 7.78, 45.06], [-0.34, 3.15, 44.82], [2.24, 2.85, 44.07], [4.06, 4.96, 42.63], [3.06, 7.25, 41.82], [-0.8, 2.61, 41.6], [2.53, 3.17, 41.39], [1.52, 5.45, 40.58], [3.35, 7.57, 39.14], [-1.26, 2.05, 38.33], [2.08, 2.61, 38.11], [1.82, 5.77, 37.9], [4.4, 5.45, 37.09], [-0.97, 2.37, 35.65], [1.62, 2.05, 34.84], [1.36, 5.21, 34.63], [4.7, 5.77, 34.42], [0.09, 0.25, 33.6], [1.91, 2.37, 32.17], [0.87, 4.65, 31.48], [4.29, 5.22, 31.13], [0.39, 0.58, 30.92], [-0.64, 2.82, 30.11], [1.28, 4.86, 28.97], [3.78, 4.74, 27.97], [7.13, 5.21, 27.24], [-0.26, 3.27, 27.48], [1.77, 4.98, 26.35]], "relaxed_positions_A": [[-3.6, 7.31, 7.11], [-1.8, 6.18, 6.77], [-1.8, 8.63, 6.83], [-1.8, 4.76, 8.38], [-3.59, 5.95, 8.63], [3.59, 3.39, 8.66], [-3.59, 7.75, 10.6], [-1.8, 6.8, 10.59], [5.39, 4.19, 10.44], [-1.8, 5.2, 12.28], [-3.6, 6.24, 12.28], [3.6, 3.64, 12.28], [3.6, 2.6, 14.08], [-1.8, 6.76, 14.08], [5.39, 4.16, 14.08], [-1.8, 5.2, 15.88], [-3.6, 6.24, 15.88], [3.6, 3.64, 15.88], [3.6, 2.6, 17.67], [-1.8, 6.76, 17.67], [5.39, 4.16, 17.67], [-1.8, 5.2, 19.47], [-3.6, 6.24, 19.47], [3.6, 3.64, 19.47], [3.61, 2.66, 21.3], [-1.82, 6.77, 21.43], [5.35, 4.2, 21.31], [-1.81, 5.17, 23.12], [-3.72, 6.12, 23.29], [3.74, 3.53, 23.31], [-3.9, 7.33, 24.97], [-1.82, 6.63, 24.9], [-1.14, 9.23, 25.16], [-0.0, 2.11, 7.11], [-5.39, 6.18, 6.77], [1.8, 3.43, 6.83], [-5.39, 4.76, 8.38], [0.0, 0.75, 8.63], [-0.0, 3.39, 8.66], [0.0, 2.55, 10.6], [1.8, 1.6, 10.59], [1.8, 4.19, 10.44], [-5.39, 5.2, 12.28], [0.0, 1.04, 12.28], [0.0, 3.64, 12.28], [0.0, 2.6, 14.08], [1.8, 1.56, 14.08], [1.8, 4.16, 14.08], [-5.39, 5.2, 15.88], [0.0, 1.04, 15.88], [0.0, 3.64, 15.88], [0.0, 2.6, 17.67], [1.8, 1.56, 17.67], [1.8, 4.16, 17.67], [-5.39, 5.2, 19.47], [0.0, 1.04, 19.47], [0.0, 3.64, 19.47], [-0.02, 2.55, 21.23], [1.83, 1.59, 21.3], [1.92, 4.17, 21.33], [-5.52, 5.03, 23.17], [-0.13, 0.99, 22.98], [-0.02, 3.63, 23.05], [-0.15, 2.5, 24.72], [1.47, 1.2, 24.89], [1.77, 3.72, 24.89], [-0.0, 7.31, 7.11], [1.8, 6.18, 6.77], [1.8, 8.63, 6.83], [1.8, 4.76, 8.38], [0.0, 5.95, 8.63], [-0.0, 8.59, 8.66], [0.0, 7.75, 10.6], [1.8, 6.8, 10.59], [-5.4, 4.19, 10.44], [1.8, 5.2, 12.28], [0.0, 6.24, 12.28], [0.0, 8.84, 12.28], [0.0, 7.8, 14.08], [1.8, 6.76, 14.08], [-5.39, 4.16, 14.08], [1.8, 5.2, 15.88], [0.0, 6.24, 15.88], [0.0, 8.84, 15.88], [0.0, 7.8, 17.67], [1.8, 6.76, 17.67], [-5.39, 4.16, 17.67], [1.8, 5.2, 19.47], [0.0, 6.24, 19.47], [0.0, 8.84, 19.47], [0.0, 7.8, 21.21], [1.76, 6.75, 21.22], [-5.49, 4.17, 21.26], [1.86, 5.01, 23.22], [0.1, 6.15, 23.24], [-0.02, 8.75, 23.04], [0.08, 7.62, 24.84], [2.02, 6.37, 24.98], [1.89, 8.91, 24.78], [3.6, 7.31, 7.11], [5.39, 6.18, 6.77], [-1.8, 3.43, 6.83], [5.39, 4.76, 8.38], [3.6, 5.95, 8.63], [-3.6, 3.39, 8.66], [3.6, 7.75, 10.6], [-1.8, 1.6, 10.59], [-1.8, 4.19, 10.44], [5.39, 5.2, 12.28], [3.6, 6.24, 12.28], [-3.6, 3.64, 12.28], [3.6, 7.8, 14.08], [-1.8, 1.56, 14.08], [-1.8, 4.16, 14.08], [5.39, 5.2, 15.88], [3.6, 6.24, 15.88], [-3.6, 3.64, 15.88], [3.6, 7.8, 17.67], [-1.8, 1.56, 17.67], [-1.8, 4.16, 17.67], [5.39, 5.2, 19.47], [3.6, 6.24, 19.47], [-3.6, 3.64, 19.47], [3.58, 7.72, 21.15], [-1.8, 1.65, 21.04], [-1.72, 4.22, 21.26], [5.45, 4.9, 23.43], [3.65, 6.18, 22.96], [-3.58, 3.64, 22.87], [3.61, 7.66, 24.45], [-1.87, 1.35, 24.93], [-1.96, 3.94, 24.84], [-1.76, 4.9, 49.26], [-2.77, 7.2, 48.84], [0.63, 7.79, 48.72], [-3.27, 3.08, 48.31], [-4.3, 5.34, 47.46], [-2.44, 7.53, 46.16], [0.16, 7.23, 45.39], [7.08, 5.18, 45.08], [-3.95, 5.75, 44.85], [-1.38, 5.44, 44.09], [0.45, 7.56, 42.65], [-0.56, 9.85, 41.84], [-4.42, 5.21, 41.63], [-1.08, 5.77, 41.42], [-2.09, 8.05, 40.6], [-0.27, 10.16, 39.17], [-4.87, 4.65, 38.35], [-1.54, 5.21, 38.14], [-1.8, 8.37, 37.93], [0.79, 8.05, 37.12], [-4.58, 4.97, 35.68], [-1.99, 4.65, 34.87], [-2.25, 7.81, 34.65], [1.08, 8.37, 34.44], [-3.53, 2.85, 33.63], [-1.7, 4.97, 32.19], [-2.68, 7.27, 31.37], [0.61, 7.83, 31.1], [-3.25, 3.21, 30.93], [-4.25, 5.57, 30.08], [-2.4, 7.62, 28.61], [0.23, 7.13, 27.71], [-3.64, 2.73, 27.85], [-3.95, 5.92, 27.43], [-1.64, 5.28, 26.45], [1.84, 2.3, 49.26], [0.82, 4.6, 48.84], [4.23, 5.19, 48.72], [0.32, 0.48, 48.31], [-0.71, 2.74, 47.46], [1.16, 4.93, 46.16], [3.75, 4.62, 45.39], [3.49, 7.78, 45.08], [-0.36, 3.15, 44.85], [2.22, 2.84, 44.09], [4.05, 4.96, 42.65], [3.04, 7.25, 41.84], [-0.82, 2.61, 41.63], [2.51, 3.16, 41.42], [1.5, 5.45, 40.6], [3.33, 7.56, 39.17], [-1.27, 2.05, 38.35], [2.06, 2.61, 38.14], [1.8, 5.77, 37.93], [4.38, 5.45, 37.12], [-0.98, 2.37, 35.68], [1.6, 2.05, 34.87], [1.34, 5.21, 34.65], [4.68, 5.77, 34.44], [0.07, 0.25, 33.63], [1.9, 2.37, 32.19], [0.85, 4.66, 31.5], [4.29, 5.22, 31.18], [0.38, 0.57, 30.91], [-0.65, 2.83, 30.13], [1.3, 4.85, 29.0], [3.8, 4.77, 28.0], [7.12, 5.22, 27.26], [-0.25, 3.27, 27.49], [1.8, 4.98, 26.38]], "largest_force_eV_per_A": 0.013}, "notes_on_the_results": {"warnings": ["The joined cell has rearranged, moving an atom of Mg in BaMg₂As₂ by 2.2 Å, and another search could end elsewhere."]}, "run_times": ["structure search with the learned potential PET-MAD and D3 (202 atoms): 466 s on 16 vCPUs (AMD EPYC).", "r²SCAN+rVV10 potentials and edges of a bulk crystal in our DFT code, 2 runs (5 to 6 atoms): 4 s each on 16 vCPUs (AMD EPYC).", "HSE06 band edges of a bulk crystal in our DFT code, 2 runs (5 to 6 atoms): 6 s each on 16 vCPUs (AMD EPYC).", "r²SCAN+rVV10 relaxation of a slab in our DFT code, 3 runs (70 to 202 atoms): 27 to 591 s each on 16 vCPUs (AMD EPYC).", "r²SCAN+rVV10 single point of a slab in our DFT code (202 atoms): 266 s on 60 vCPUs (Intel Xeon).", "r²SCAN+rVV10 single point of a slab in our DFT code, 2 runs (70 to 132 atoms): 74 to 106 s each on 16 vCPUs (AMD EPYC)."]}